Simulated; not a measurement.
{"title": "Sb (adatom) + Si (top layer) → Sb (top layer) + Si (adatom), on Si(001)-2×1, strained by −1.5% in its plane", "sort": "incorporation of an adatom", "process": "epitaxy on Si from the vapour, or its doping, pretreatment or contamination", "equation": "Sb (adatom) + Si (top layer) → Sb (top layer) + Si (adatom)", "surface": "Si(001)-2×1, strained by −1.5% in its plane: rows of dimers, eight to a cell. It is clean.", "series": [{"series": "incorporation of an adatom, as the strain changes (dopant: Sb; crystal: Si; face: (001)-2×1; cover: none)", "what_changes": "the strain", "here": "strained by −1.5% in its plane"}, {"series": "incorporation of an adatom, as the dopant changes (crystal: Si; face: (001)-2×1; cover: none; strain: strained by −1.5% in its plane)", "what_changes": "the dopant", "here": "Sb"}], "method": {"slab": "The slab has 7 atomic layers, and was built, before its strain, at the bulk's r²SCAN+rVV10 lattice constants. Its lowest two layers are held, as is the underside's ending of H. The top's reconstruction and cover were chosen, and weren't tested against others. For this record DFT relaxed all but the 64 held atoms of the slab's 145 (Si₁₁₂SbH₃₂), in a periodic cell of 15.14 by 15.14 Å at 90° (2.29 nm²) that is 22.5 Å high.", "dft": "Plane-wave PAW DFT in our DFT code, with a cutoff of 510 eV (around which the plane waves fade out), the single k-point (0.25, 0.25), Gaussian smearing of 0.02 eV and a dipole correction. Structures were converged on r²SCAN+rVV10's own forces, to 0.03 eV/Å unless a doubt says otherwise, by our optimiser, in which a learned potential only chooses the next point. Each energy is then a single point with a search for lower electronic states, magnetic ones included. The values in HSE06-D3(BJ), rev-vdW-DF2 and RPBE are such single points on r²SCAN+rVV10's structures, and not those methods' own minima or saddles. RPBE has no dispersion term, so can put a state that dispersion binds, as it does a large adsorbed molecule, far too high.", "search": "Where a state's sites or forms were searched, that was done with the potential PET-MAD (PET-MAD-S 1.6, learned from r²SCAN without spin), with D3(BJ) added. DFT relaxed the lowest few, and its lowest is given, passing over any that were seen to have split or swapped atoms. A lower form may exist.", "warnings": "The optimiser's points go through the program's interface for dynamics, which can warn of a trajectory's energy whenever the search jumps to an unrelated structure. A real change of electronic state at a given structure shows against its single point, and is then listed as a doubt."}, "known_errors": ["This sort of energy hasn't been checked against measurements.", "On our structures, mostly of non-metals, VASP's single points repeated 133 of r²SCAN+rVV10's barriers to 0.008 eV on average (1% of their mean size), and 159 reaction energies to 0.012 eV (1%). A finer k-mesh moved such values by under 0.01 eV on average (under 1%), and by 0.17 eV at most.", "Energies are electronic ones, extrapolated to no smearing, with no zero-point, thermal or entropy terms and no spin–orbit coupling. They hold for this slab and coverage, and the slab's size wasn't varied for this case."], "values": [{"quantity": "incorporation energy", "definition": "The change in energy as an adatom of Sb and one Si atom of the top layer swap roles, which is negative where that is favoured. Each adatom is in the lowest place that was found near the site, other than those in which it enters the lattice, which can be lower. No path between the two was calculated.", "eV": {"r²SCAN+rVV10": -0.34, "HSE06-D3(BJ)": -0.34, "rev-vdW-DF2": -0.28, "RPBE": -0.25}, "agreement": "The slab's 3 methods with dispersion agree on the sign, and span 0.06 eV, or 18% of r²SCAN+rVV10's value. RPBE, without dispersion, has the same sign as r²SCAN+rVV10."}], "notes": ["HSE06-D3(BJ)'s values are less sure, since the program warned of the state “Sb as an adatom” and the state “Sb in the top layer, and the Si atom that it displaced as an adatom nearby” (dispersion reference change)."], "states": {"about": "All of these are r²SCAN+rVV10's, unless a key names another method. An atom's number is its place in the cell, and a bonded neighbour is any atom within about 1.3 times the sum of the covalent radii, which at a saddle can be a mere contact. Bader's charges are left out where their basins were doubtful, and on a slab with covalent bonds between like atoms, where their signs can mislead. Löwdin's are on another scale, and are too positive by the electrons that their orbitals miss, as their mean shows. Atoms' moments are Hirshfeld's. A slab's gap and edges are those of the whole thin slab at its k-points, surface states and underside included, so they aren't the material's own. Those points omit Γ, so they can overstate even the slab's gap, and serve only to compare states. The dipole is the whole cell's, and is positive where its positive end is on top.", "each": [{"state": "Sb as an adatom", "formula": "Si₁₁₂SbH₃₂", "forms_relaxed_by_dft": 5, "bonded_neighbours_Å": {"Sb145": "Si10 2.59, Si6 2.61, Si22 2.62", "Si11": "Si27 2.31, Si23 2.32, Si12 2.34"}, "loewdin_charges_e": {"Sb145": 0.2, "Si11": 0.24, "mean of all atoms": 0.04}, "moments_muB": {"cell": 1.0, "Si9": 0.55}, "gap_eV": {"r²SCAN+rVV10": 0.63, "HSE06-D3(BJ)": 0.98}, "band_edges_from_the_vacuum_eV": {"r²SCAN+rVV10": {"highest_filled": -5.17, "lowest_empty": -4.55}, "HSE06-D3(BJ)": {"highest_filled": -5.32, "lowest_empty": -4.34}}, "dipole_e_Å": -0.19, "positions_Å": "Si6 2.79 3.86 14.97; Si10 2.91 7.49 15.00; Si11 8.54 7.57 14.61; Si12 10.75 7.56 15.38; Si22 3.75 5.68 13.63; Si23 7.64 5.57 13.88; Si27 7.67 9.59 13.89; Sb145 4.26 5.63 16.21"}, {"state": "Sb in the top layer, and the Si atom that it displaced as an adatom nearby", "formula": "Si₁₁₂SbH₃₂", "forms_relaxed_by_dft": 8, "bonded_neighbours_Å": {"Si145": "Si8 2.35, Si12 2.36, Si24 2.42", "Sb11": "Si27 2.59, Si23 2.59, Si12 2.65"}, "loewdin_charges_e": {"Si145": 0.0, "Sb11": 0.13, "mean of all atoms": 0.04}, "moments_muB": {"cell": 1.0, "Si7": 0.56}, "gap_eV": {"r²SCAN+rVV10": 0.7, "HSE06-D3(BJ)": 1.06}, "band_edges_from_the_vacuum_eV": {"r²SCAN+rVV10": {"highest_filled": -5.25, "lowest_empty": -4.55}, "HSE06-D3(BJ)": {"highest_filled": -5.4, "lowest_empty": -4.34}}, "dipole_e_Å": -0.21, "positions_Å": "Si8 10.56 3.95 15.14; Sb11 8.05 7.57 15.55; Si12 10.66 7.43 15.15; Si23 7.60 5.69 13.82; Si24 11.32 5.69 13.63; Si27 7.66 9.45 13.82; Si145 11.96 5.65 15.97"}]}, "run_times": ["relaxations with the learned potential PET-MAD and D3(BJ), 2 runs (145 atoms): 146 to 344 s each on 8 vCPUs (Intel Xeon).", "r²SCAN+rVV10 relaxation in our DFT code, with the learned potential PET-MAD choosing the steps, 13 runs (145 atoms): 205 to 789 s each on 16 vCPUs (AMD EPYC, Intel Xeon).", "r²SCAN+rVV10 single point in our DFT code, with a search for lower electronic states, 13 runs (145 atoms): 111 to 222 s each on 16 vCPUs (AMD EPYC).", "rev-vdW-DF2 single point in our DFT code, with a search for lower electronic states, 2 runs (145 atoms): 93 to 124 s each on 16 vCPUs (AMD EPYC).", "RPBE single point in our DFT code, with a search for lower electronic states, 2 runs (145 atoms): 72 to 73 s each on 16 vCPUs (AMD EPYC).", "HSE06-D3(BJ) single point in our DFT code, with a search for lower electronic states (145 atoms): 21 s on one H200.", "HSE06-D3(BJ) single point in our DFT code, with a search for lower electronic states (145 atoms): 21 s on one H100."]}